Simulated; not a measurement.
{"material": "Pm-3m SrZrO₃(100) on P4₂/mnm TiO₂(100)", "family": "junctions of semiconductors and insulators", "design": {"substrate": "TiO2", "film": "SrZrO3 Pm-3m", "fit": 1}, "method": "One abrupt interface between two stoichiometric slabs in vacuum, at 0 K, with the film strained to the substrate. Indices are on the axes of each space group's standard setting. Each crystal was relaxed beforehand in r²SCAN+rVV10 in VASP. The learned potential PET-MAD ranked its faces and endings, and with D3 chose the arrangement, and but for magnetic metals and some other magnets set the film's thinning and inner displacements and each slab's far face, which DFT holds as they are. r²SCAN+rVV10 in our DFT code (PAW, 480 eV, dipole correction) relaxed up to 6 Å on each side of the interface, and the same atoms of each slab alone, for up to three pairs of endings. The values are those of the pair with the highest work of separation less the cost of its two cuts, which is the potential's less what the bare slabs gain in DFT. Band edges are those of the unstrained bulk crystals in HSE06, plus any spin–orbit shift from r²SCAN in VASP, lined up by the atoms' potentials in each slab's middle, and followed to the interface along any field there.", "check_against_measurements": {"summary": "The valence offsets were compared with published measurements on 103 pairs, whatever face was measured, and the conduction offsets on 40, many of them derived from measured gaps. They were 0.91 and 0.93 eV off (root mean square). Half of the valence offsets were within 0.38 eV, but 19 missed by over 1 eV, and the worst by 3.9 eV. Sorted afterwards, those with a face that is said to be made neutral by a partly filled plane, or with a warning of a field, did no better than predicting no change, and those with a gap of over 6 eV were about 1.2 eV off. The work and the dipole are unchecked. About a fifth of the library was added after this comparison: most of its magnets, ordered alloys and semimetals, every crystal of over 24 atoms, and those with Pr, Nd or a noble gas.", "properties": {"valence offset": {"bar": "missed, with a mean error in a change of 0.92 eV, against a bar of 0.35 and 1.76 for predicting no change", "least_change_taken_as_resolved": "0.95 eV"}, "conduction offset": {"bar": "missed, with a mean error in a change of 0.70 eV, against a bar of 0.35 and 1.42 for predicting no change", "least_change_taken_as_resolved": "0.95 eV"}}}, "warnings": ["Nothing tests how far the two crystals would react in time, or whether this interface could be grown. Other faces, endings or oxygen contents can give very different values."], "caution": "Some of these results are doubtful; see the notes after them.", "substrate": {"formula": "TiO2", "space_group": "P4_2/mnm", "lattice_lengths_A": [4.587, 4.587, 2.957], "face": "(100)", "cells_in_the_ending": 1, "outer_planes_before_relaxing": "O, Ti at 0.9 Å, O at 1.8 Å, O at 2.3 Å", "on_the_relaxed_bare_face": "each element's outermost atom lies at a depth of 0.0 Å for O and 1.0 Å for Ti", "hse06_gap_eV": 3.37, "r2scan_rvv10_gap_without_spin_orbit_coupling_eV": 2.21, "spin_orbit_coupling_included": false, "bare_ionisation_energy_eV": 8.38, "bare_electron_affinity_eV": 5.01}, "film": {"formula": "SrZrO3", "space_group": "Pm-3m", "lattice_lengths_A": [4.14, 4.14, 4.14], "face": "(100)", "cells_in_the_ending": 1, "outer_planes_before_relaxing": "ZrO₂, SrO at 2.1 Å", "on_the_relaxed_bare_face": "each element's outermost atom lies at a depth of 0.0 Å for O, 0.2 Å for Zr and 1.9 Å for Sr", "note": "The lattice lengths are the unstrained crystal's, and the bare levels the strained film's.", "hse06_gap_eV": 4.85, "r2scan_rvv10_gap_without_spin_orbit_coupling_eV": 3.9, "spin_orbit_coupling_included": true, "bare_ionisation_energy_eV": 6.13, "bare_electron_affinity_eV": 1.28}, "fit": "3 cells of SrZrO₃(100) on 4 of TiO₂(100), with [011] along [001], in 54.3 Å² and 171 atoms; the film is strained by +4.5% and +1.0% in the plane and −0.9% along its normal", "values": {"valence_offset_eV": -0.56, "conduction_offset_eV": 0.92, "work_of_separation_J_per_m2": 1.46, "shortest_distance_across_A": 1.84, "interface_dipole_eV": -2.8, "alignment": "straddling (type I), with the lower conduction edge in TiO₂ and the higher valence edge in TiO₂"}, "standard_errors": {}, "definitions": {"valence_offset_eV": "The film's valence edge less the substrate's.", "conduction_offset_eV": "The film's conduction edge less the substrate's.", "work_of_separation_J_per_m2": "The energy to part the interface into two relaxed slabs, with the film still strained.", "shortest_distance_across_A": "The shortest distance between an atom of the substrate and one of the film.", "interface_dipole_eV": "How far joining raises the film's levels against the substrate's, from where a common vacuum level puts them."}, "search": ["the learned potential PET-MAD, with D3's dispersion, relaxed 32 placings of 2 pairs of endings, and has a work of separation of 1.51 J/m² for this one", "TiO₂ ends, before relaxing and in one cell of its face, in O, Ti at 0.9 Å, O at 1.8 Å, O at 2.3 Å", "SrZrO₃ ends, before relaxing and in one cell of its face, in ZrO₂, SrO at 2.1 Å"], "other_endings": ["in the same DFT with SrZrO₃ ending in SrO, ZrO₂ at 2.1 Å, which ranks 0.25 J/m² behind: valence offset −0.67 eV, conduction offset +0.80 eV, dipole −3.58 eV and work of separation 1.19 J/m², with a bare ionisation energy of 5.47 eV for SrZrO₃ and O–Ti nearest across (its joined cell's furthest atom, of Ti, moved 0.90 Å)"], "bonding": "shortest distance across 1.84 Å (O–Ti, the film's atom first); contacts within 1.17 times their covalent radii and 0.7 Å of both atoms' shortest: O–Ti 5.5 per nm² at 1.84–2.11 Å, Zr–O 5.5 per nm² at 1.94–2.18 Å", "structure": {"cell_A": [[-5.915, 0.0, 0.0], [-2.957, -9.175, 0.0], [0.0, 0.0, 51.2]], "symbols": "O Ti O O Ti O O Ti O O Ti O O Ti O O Ti O O Ti O O Ti O O Ti O O Ti O O Ti O O Ti O O Ti O O Ti O O Ti O O Ti O O Ti O O Ti O O Ti O O Ti O O Ti O O Ti O O Ti O O Ti O O Ti O O Ti O O Ti O O Ti O O Ti O O Ti O O Ti O O Ti O Sr O Zr O O Sr O Zr O O Sr O Zr O O Sr O Zr O O Sr O Zr O O Sr O Zr O O Sr O Zr O O Sr O Zr O O Sr O Zr O O Sr O Zr O O Sr O Zr O O Sr O Zr O O Sr O Zr O O Sr O Zr O O Sr O Zr O O", "substrate_atoms": 96, "positions_from_the_learned_potential_A": [[-5.92, -2.87, 6.75], [-4.44, -2.38, 7.72], [-5.91, -1.17, 8.5], [-4.44, -3.58, 9.09], [-5.92, -4.62, 9.96], [-4.44, -0.85, 10.86], [-5.91, -3.14, 11.37], [-4.44, -2.29, 12.28], [-5.91, -1.4, 13.17], [-4.44, -3.69, 13.67], [-5.91, -4.59, 14.57], [-4.44, -0.9, 15.47], [-5.91, -3.19, 15.97], [-4.44, -2.29, 16.86], [-5.91, -1.4, 17.76], [-4.44, -3.69, 18.26], [-5.91, -4.59, 19.16], [-4.43, -0.91, 20.04], [-5.92, -3.21, 20.61], [-4.4, -2.38, 21.51], [-5.92, -1.32, 22.24], [-4.42, -3.54, 22.94], [-5.93, -4.47, 23.87], [-4.56, -0.76, 24.61], [-2.96, -2.87, 6.75], [-1.48, -2.38, 7.72], [-2.95, -1.17, 8.5], [-1.48, -3.58, 9.09], [-2.97, -4.62, 9.96], [-1.48, -0.85, 10.86], [-2.96, -3.14, 11.37], [-1.48, -2.29, 12.28], [-2.96, -1.4, 13.17], [-1.48, -3.69, 13.67], [-2.96, -4.59, 14.57], [-1.48, -0.9, 15.47], [-2.96, -3.19, 15.97], [-1.48, -2.29, 16.86], [-2.96, -1.4, 17.76], [-1.48, -3.69, 18.26], [-2.96, -4.59, 19.16], [-1.48, -0.94, 20.05], [-2.95, -3.21, 20.6], [-1.49, -2.32, 21.38], [-2.96, -1.32, 22.36], [-1.47, -3.51, 23.01], [-2.83, -4.61, 23.91], [-1.44, -0.88, 24.61], [-5.92, -7.46, 6.75], [-4.44, -6.96, 7.72], [-5.91, -5.76, 8.5], [-4.44, -8.17, 9.09], [-2.97, -0.03, 9.96], [-4.44, -5.44, 10.86], [-5.91, -7.72, 11.37], [-4.44, -6.88, 12.28], [-5.91, -5.98, 13.17], [-4.44, -8.28, 13.67], [-2.96, 0.0, 14.57], [-4.44, -5.49, 15.47], [-5.91, -7.78, 15.97], [-4.44, -6.88, 16.86], [-5.91, -5.98, 17.76], [-4.44, -8.28, 18.26], [-2.96, 0.0, 19.16], [-4.43, -5.46, 20.04], [-5.89, -7.79, 20.59], [-4.52, -6.78, 21.47], [-5.92, -5.89, 22.28], [-4.46, -8.12, 23.03], [-2.96, -0.0, 23.74], [-4.42, -5.61, 24.48], [-2.96, -7.46, 6.75], [-7.4, -6.96, 7.72], [-2.95, -5.76, 8.5], [-7.39, -8.17, 9.09], [-5.92, -0.03, 9.96], [-7.39, -5.44, 10.86], [-2.96, -7.72, 11.37], [-7.39, -6.88, 12.28], [-2.96, -5.98, 13.17], [-7.39, -8.28, 13.67], [0.0, 0.0, 14.57], [-7.39, -5.49, 15.47], [-2.96, -7.78, 15.97], [-7.39, -6.88, 16.86], [-2.96, -5.98, 17.76], [-7.39, -8.28, 18.26], [0.0, 0.0, 19.16], [-7.4, -5.48, 20.02], [-2.96, -7.81, 20.6], [-7.47, -6.83, 21.46], [-2.95, -5.9, 22.29], [-7.4, -8.16, 22.93], [-5.94, -0.07, 23.48], [-7.33, -5.55, 24.52], [-4.36, -2.55, 44.18], [-1.74, -3.12, 44.45], [-1.51, -2.8, 42.47], [-5.92, -1.45, 42.39], [-6.0, -4.45, 42.42], [-4.43, -2.56, 40.33], [-1.64, -3.02, 40.38], [-1.57, -2.84, 38.35], [-6.0, -1.31, 38.35], [-6.0, -4.37, 38.35], [-4.52, -2.84, 36.3], [-1.57, -2.84, 36.3], [-1.57, -2.84, 34.24], [-6.0, -1.31, 34.24], [-6.0, -4.37, 34.24], [-4.52, -2.84, 32.19], [-1.57, -2.84, 32.19], [-1.54, -2.91, 30.09], [-6.09, -1.22, 30.19], [-5.84, -4.23, 30.3], [-4.57, -3.27, 27.63], [-1.48, -3.37, 28.07], [-1.55, -2.38, 26.14], [-5.98, -1.24, 27.18], [-5.9, -3.57, 25.48], [-7.31, -5.6, 44.18], [-4.69, -6.18, 44.45], [-4.47, -5.86, 42.47], [-2.96, -4.5, 42.39], [-3.05, -7.51, 42.42], [-7.39, -5.62, 40.33], [-4.6, -6.08, 40.38], [-4.52, -5.9, 38.35], [-3.04, -4.37, 38.35], [-3.04, -7.43, 38.35], [-7.48, -5.9, 36.3], [-4.52, -5.9, 36.3], [-4.52, -5.9, 34.24], [-3.04, -4.37, 34.24], [-3.04, -7.43, 34.24], [-7.48, -5.9, 32.19], [-4.52, -5.9, 32.19], [-4.6, -5.9, 30.2], [-2.91, -4.56, 30.17], [-3.19, -7.49, 30.06], [-7.6, -5.93, 28.3], [-4.94, -5.86, 27.91], [-4.68, -6.69, 26.06], [-2.97, -3.68, 25.54], [-3.04, -7.61, 26.52], [-4.36, -8.66, 44.18], [-4.69, -0.07, 44.45], [-7.42, -8.92, 42.47], [-5.92, -7.56, 42.39], [-3.05, -1.39, 42.42], [-4.43, -8.68, 40.33], [-7.56, -9.14, 40.38], [-7.48, -8.96, 38.35], [-6.0, -7.43, 38.35], [-3.04, -1.31, 38.35], [-4.52, -8.96, 36.3], [-7.48, -8.96, 36.3], [-7.48, -8.96, 34.24], [-6.0, -7.43, 34.24], [-3.04, -1.31, 34.24], [-4.52, -8.96, 32.19], [-7.48, -8.96, 32.19], [-7.5, -8.99, 30.18], [-6.12, -7.26, 30.48], [-3.02, -1.29, 30.2], [-4.58, -9.04, 28.51], [-6.98, -8.32, 28.31], [-4.53, -0.02, 26.56], [-5.97, -8.05, 25.54], [-3.07, -1.33, 27.07]], "relaxed_positions_A": [[-5.92, -2.87, 6.75], [-4.44, -2.38, 7.72], [-5.91, -1.17, 8.5], [-4.44, -3.58, 9.09], [-5.92, -4.62, 9.96], [-4.44, -0.85, 10.86], [-5.91, -3.14, 11.37], [-4.44, -2.29, 12.28], [-5.91, -1.4, 13.17], [-4.44, -3.69, 13.67], [-5.91, -4.59, 14.57], [-4.44, -0.9, 15.47], [-5.91, -3.19, 15.97], [-4.44, -2.29, 16.86], [-5.91, -1.4, 17.76], [-4.44, -3.69, 18.26], [-5.91, -4.59, 19.16], [-4.43, -0.92, 20.03], [-5.92, -3.22, 20.61], [-4.4, -2.38, 21.5], [-5.92, -1.32, 22.24], [-4.42, -3.54, 22.94], [-5.92, -4.46, 23.88], [-4.55, -0.76, 24.61], [-2.96, -2.87, 6.75], [-1.48, -2.38, 7.72], [-2.95, -1.17, 8.5], [-1.48, -3.58, 9.09], [-2.97, -4.62, 9.96], [-1.48, -0.85, 10.86], [-2.96, -3.14, 11.37], [-1.48, -2.29, 12.28], [-2.96, -1.4, 13.17], [-1.48, -3.69, 13.67], [-2.96, -4.59, 14.57], [-1.48, -0.9, 15.47], [-2.96, -3.19, 15.97], [-1.48, -2.29, 16.86], [-2.96, -1.4, 17.76], [-1.48, -3.69, 18.26], [-2.96, -4.59, 19.16], [-1.49, -0.94, 20.04], [-2.95, -3.21, 20.6], [-1.5, -2.32, 21.4], [-2.96, -1.32, 22.35], [-1.46, -3.51, 23.01], [-2.82, -4.61, 23.91], [-1.44, -0.89, 24.61], [-5.92, -7.46, 6.75], [-4.44, -6.96, 7.72], [-5.91, -5.76, 8.5], [-4.44, -8.17, 9.09], [-2.97, -0.03, 9.96], [-4.44, -5.44, 10.86], [-5.91, -7.72, 11.37], [-4.44, -6.88, 12.28], [-5.91, -5.98, 13.17], [-4.44, -8.28, 13.67], [-2.96, 0.0, 14.57], [-4.44, -5.49, 15.47], [-5.91, -7.78, 15.97], [-4.44, -6.88, 16.86], [-5.91, -5.98, 17.76], [-4.44, -8.28, 18.26], [-2.96, 0.0, 19.16], [-4.43, -5.47, 20.03], [-5.9, -7.8, 20.58], [-4.38, -6.79, 21.47], [-5.91, -5.9, 22.26], [-4.46, -8.12, 23.03], [-2.94, -0.01, 23.76], [-4.41, -5.61, 24.46], [-2.96, -7.46, 6.75], [-7.4, -6.96, 7.72], [-2.95, -5.76, 8.5], [-7.39, -8.17, 9.09], [-5.92, -0.03, 9.96], [-7.39, -5.44, 10.86], [-2.96, -7.72, 11.37], [-7.39, -6.88, 12.28], [-2.96, -5.98, 13.17], [-7.39, -8.28, 13.67], [0.0, 0.0, 14.57], [-7.39, -5.49, 15.47], [-2.96, -7.78, 15.97], [-7.39, -6.88, 16.86], [-2.96, -5.98, 17.76], [-7.39, -8.28, 18.26], [0.0, 0.0, 19.16], [-7.4, -5.48, 20.02], [-2.99, -7.82, 20.59], [-7.32, -6.83, 21.47], [-2.94, -5.91, 22.28], [-7.4, -8.16, 22.93], [-5.93, -0.06, 23.48], [-7.31, -5.57, 24.5], [-4.36, -2.55, 44.19], [-1.74, -3.13, 44.46], [-1.51, -2.8, 42.48], [-5.93, -1.45, 42.4], [-6.01, -4.45, 42.43], [-4.44, -2.57, 40.34], [-1.65, -3.02, 40.39], [-1.57, -2.84, 38.36], [-6.01, -1.31, 38.36], [-6.01, -4.37, 38.36], [-4.53, -2.84, 36.31], [-1.57, -2.84, 36.31], [-1.57, -2.84, 34.25], [-6.01, -1.31, 34.25], [-6.01, -4.37, 34.25], [-4.53, -2.84, 32.2], [-1.57, -2.84, 32.2], [-1.55, -2.89, 30.11], [-6.1, -1.22, 30.19], [-5.88, -4.26, 30.31], [-4.58, -3.25, 27.7], [-1.47, -3.37, 28.08], [-1.55, -2.39, 26.18], [-5.99, -1.23, 27.18], [-5.89, -3.59, 25.5], [-7.32, -5.6, 44.19], [-4.7, -6.18, 44.46], [-4.47, -5.86, 42.48], [-2.97, -4.51, 42.4], [-3.05, -7.51, 42.43], [-7.4, -5.62, 40.34], [-4.61, -6.08, 40.39], [-4.53, -5.9, 38.36], [-3.05, -4.37, 38.36], [-3.05, -7.43, 38.36], [-7.49, -5.9, 36.31], [-4.53, -5.9, 36.31], [-4.53, -5.9, 34.25], [-3.05, -4.37, 34.25], [-3.05, -7.43, 34.25], [-7.49, -5.9, 32.2], [-4.53, -5.9, 32.2], [-4.6, -5.9, 30.21], [-2.95, -4.52, 30.17], [-3.16, -7.47, 30.07], [-7.59, -5.92, 28.33], [-4.94, -5.86, 27.93], [-4.69, -6.66, 26.07], [-2.95, -3.72, 25.55], [-3.05, -7.59, 26.51], [-4.36, -8.66, 44.19], [-4.7, -0.07, 44.46], [-7.43, -8.92, 42.48], [-5.93, -7.56, 42.4], [-3.05, -1.39, 42.43], [-4.44, -8.68, 40.34], [-7.56, -9.14, 40.39], [-7.49, -8.96, 38.36], [-6.01, -7.43, 38.36], [-3.05, -1.31, 38.36], [-4.53, -8.96, 36.31], [-7.49, -8.96, 36.31], [-7.49, -8.96, 34.25], [-6.01, -7.43, 34.25], [-3.05, -1.31, 34.25], [-4.53, -8.96, 32.2], [-7.49, -8.96, 32.2], [-7.5, -8.98, 30.19], [-6.09, -7.3, 30.48], [-3.04, -1.3, 30.19], [-4.59, -9.02, 28.52], [-6.99, -8.32, 28.31], [-4.54, -0.0, 26.56], [-5.96, -8.05, 25.53], [-3.08, -1.33, 27.06]], "largest_force_eV_per_A": 0.05}, "notes_on_the_results": {"warnings": ["In the slab of SrZrO₃, the elements' potentials have shifted from the bulk's by amounts that differ by 0.32 eV, and their mean places its edges.", "The crystals have begun to react or mix, and the values include that. These atoms have lost at least half of their shortest bonds to their own crystal, and are bonded to the other: 2 O of SrZrO₃ (from Zr to Ti)."]}, "run_times": ["structure search with the learned potential PET-MAD and D3 (171 atoms): 464 s on 16 vCPUs (AMD EPYC).", "r²SCAN+rVV10 potentials and edges of a bulk crystal in our DFT code, 2 runs (5 to 6 atoms): 4 s each on 16 vCPUs (AMD EPYC).", "HSE06 band edges of a bulk crystal in our DFT code, 2 runs (5 to 6 atoms): 6 to 7 s each on 16 vCPUs (AMD EPYC).", "r²SCAN+rVV10 relaxation of a slab in our DFT code, 5 runs (75 to 171 atoms): 59 to 788 s each on 16 vCPUs (AMD EPYC).", "r²SCAN+rVV10 single point of a slab in our DFT code, 5 runs (75 to 171 atoms): 23 to 122 s each on 16 vCPUs (AMD EPYC, Intel Xeon)."]}